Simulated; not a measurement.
{"series": "Ordered monolayers: R = butyl; bare Co(0001); 3.81 molecules per nm²", "what_changes": "the head", "about": "These values are gathered from the members' own records, and the series may have further members that aren't given here. A pair of members is compared in the methods that have both. The methods disagree on it if two put it in opposite orders, each by more than any stated margin, and it's otherwise too close to tell if one is within that margin. Signs are counted likewise. A percentage is null where the mean size is within the margin. Agreement between methods doesn't show that they're right.", "quantities": [{"quantity": "the energy of the equation, per molecule, in eV", "methods_and_checks": ["Plane-wave PAW DFT in VASP 6.6.1, at 0 K with no vibrations. rev-vdW-DF2 relaxed the structures, and r²SCAN+rVV10, optB88-vdW and BEEF-vdW are single points on those. These calculations missed our marks against measured monolayers, as their changes of work function are off by 69 to 87%, mostly too negative, and their energies are unchecked. A second, harder search of 55 random layers found a packing over 0.1 eV lower for 3 of them, by up to 0.3 eV (16%). It moved their changes of work function, which depend strongly on the packing, by about 0.14 eV (12%) on average, and by up to 1.6 eV."], "members": [{"member": "R–COOH → RCOO* + ½ H₂", "rev-vdW-DF2": -1.3, "r²SCAN+rVV10": -1.37, "optB88-vdW": -1.52, "BEEF-vdW": -0.97}, {"member": "R–C≡CH → RCC* + ½ H₂", "rev-vdW-DF2": -2.32, "r²SCAN+rVV10": -2.25, "optB88-vdW": -2.24, "BEEF-vdW": -1.54}, {"member": "R–NH₂ → RNH₂*", "rev-vdW-DF2": -1.08, "r²SCAN+rVV10": -1.16, "optB88-vdW": -1.2, "BEEF-vdW": -0.56}, {"member": "R–OH → RO* + ½ H₂", "rev-vdW-DF2": -1.11, "r²SCAN+rVV10": -1.3, "optB88-vdW": -1.26, "BEEF-vdW": -0.72}, {"member": "R–PO(OH)₂ → RPO₃* + H₂", "note": "This layer is overcrowded: in rev-vdW-DF2 that of 3.17 per nm², at -1.60 eV a molecule, is lower even per area.", "rev-vdW-DF2": -1.19, "r²SCAN+rVV10": -1.28, "optB88-vdW": -1.42, "BEEF-vdW": -0.64}, {"member": "R–PO(OH)₂ → RPO₃H* + ½ H₂", "rev-vdW-DF2": -1.9, "r²SCAN+rVV10": -2.13, "optB88-vdW": -2.14, "BEEF-vdW": -1.3}, {"member": "R–SH → RS* + ½ H₂", "rev-vdW-DF2": -1.99, "r²SCAN+rVV10": -1.99, "optB88-vdW": -2.02, "BEEF-vdW": -1.43}, {"member": "R–SO₃H → RSO₃* + ½ H₂", "rev-vdW-DF2": -1.5, "r²SCAN+rVV10": -1.65, "optB88-vdW": -1.76, "BEEF-vdW": -1.09}], "agreement": {"margin": 0.1, "all methods": {"on_each_member's_sign": {"agree": 8, "disagree": 0}, "on_each_pair's_order": {"agree": 21, "disagree": 1, "too_close_to_tell": 6}}, "r²SCAN+rVV10 against rev-vdW-DF2": {"on_each_member's_sign": {"agree": 8, "disagree": 0}, "on_each_pair's_order": {"agree": 23, "disagree": 0, "too_close_to_tell": 5}, "mean_difference": -0.0925, "mean_absolute_difference_as_percent_of_the_mean_size": 7.1, "mean_absolute_difference_in_changes_between_members_as_percent_of_their_mean_size": 21.4}, "optB88-vdW against rev-vdW-DF2": {"on_each_member's_sign": {"agree": 8, "disagree": 0}, "on_each_pair's_order": {"agree": 23, "disagree": 0, "too_close_to_tell": 5}, "mean_difference": -0.146, "mean_absolute_difference_as_percent_of_the_mean_size": 10.7, "mean_absolute_difference_in_changes_between_members_as_percent_of_their_mean_size": 24.9}, "BEEF-vdW against rev-vdW-DF2": {"on_each_member's_sign": {"agree": 8, "disagree": 0}, "on_each_pair's_order": {"agree": 24, "disagree": 0, "too_close_to_tell": 4}, "mean_difference": 0.517, "mean_absolute_difference_as_percent_of_the_mean_size": 33.4, "mean_absolute_difference_in_changes_between_members_as_percent_of_their_mean_size": 30.4}}}, {"quantity": "the change of work function, in eV", "methods_and_checks": ["Plane-wave PAW DFT in VASP 6.6.1, at 0 K with no vibrations. rev-vdW-DF2 relaxed the structures, and r²SCAN+rVV10, optB88-vdW and BEEF-vdW are single points on those. These calculations missed our marks against measured monolayers, as their changes of work function are off by 69 to 87%, mostly too negative, and their energies are unchecked. A second, harder search of 55 random layers found a packing over 0.1 eV lower for 3 of them, by up to 0.3 eV (16%). It moved their changes of work function, which depend strongly on the packing, by about 0.14 eV (12%) on average, and by up to 1.6 eV."], "members": [{"member": "R–COOH → RCOO* + ½ H₂", "rev-vdW-DF2": -1.41, "r²SCAN+rVV10": -1.48, "optB88-vdW": -1.35, "BEEF-vdW": -1.24}, {"member": "R–C≡CH → RCC* + ½ H₂", "rev-vdW-DF2": -1.17, "r²SCAN+rVV10": -1.23, "optB88-vdW": -1.12, "BEEF-vdW": -0.99}, {"member": "R–NH₂ → RNH₂*", "rev-vdW-DF2": -2.58, "r²SCAN+rVV10": -2.67, "optB88-vdW": -2.56, "BEEF-vdW": -2.49}, {"member": "R–OH → RO* + ½ H₂", "rev-vdW-DF2": -1.86, "r²SCAN+rVV10": -1.86, "optB88-vdW": -1.81, "BEEF-vdW": -1.69}, {"member": "R–PO(OH)₂ → RPO₃* + H₂", "note": "This layer is overcrowded: in rev-vdW-DF2 that of 3.17 per nm², at -1.60 eV a molecule, is lower even per area.", "rev-vdW-DF2": -0.87, "r²SCAN+rVV10": -0.82, "optB88-vdW": -0.78, "BEEF-vdW": -0.61}, {"member": "R–PO(OH)₂ → RPO₃H* + ½ H₂", "rev-vdW-DF2": -1.51, "r²SCAN+rVV10": -1.59, "optB88-vdW": -1.45, "BEEF-vdW": -1.35}, {"member": "R–SH → RS* + ½ H₂", "rev-vdW-DF2": -1.9, "r²SCAN+rVV10": -2.0, "optB88-vdW": -1.84, "BEEF-vdW": -1.71}, {"member": "R–SO₃H → RSO₃* + ½ H₂", "rev-vdW-DF2": -0.54, "r²SCAN+rVV10": -0.6, "optB88-vdW": -0.49, "BEEF-vdW": -0.36}], "agreement": {"margin": 0.3, "all methods": {"on_each_member's_sign": {"agree": 8, "disagree": 0}, "on_each_pair's_order": {"agree": 22, "disagree": 0, "too_close_to_tell": 6}}, "r²SCAN+rVV10 against rev-vdW-DF2": {"on_each_member's_sign": {"agree": 8, "disagree": 0}, "on_each_pair's_order": {"agree": 22, "disagree": 0, "too_close_to_tell": 6}, "mean_difference": -0.0513, "mean_absolute_difference_as_percent_of_the_mean_size": 4.3, "mean_absolute_difference_in_changes_between_members_as_percent_of_their_mean_size": 7.3}, "optB88-vdW against rev-vdW-DF2": {"on_each_member's_sign": {"agree": 8, "disagree": 0}, "on_each_pair's_order": {"agree": 23, "disagree": 0, "too_close_to_tell": 5}, "mean_difference": 0.055, "mean_absolute_difference_as_percent_of_the_mean_size": 3.7, "mean_absolute_difference_in_changes_between_members_as_percent_of_their_mean_size": 2.7}, "BEEF-vdW against rev-vdW-DF2": {"on_each_member's_sign": {"agree": 8, "disagree": 0}, "on_each_pair's_order": {"agree": 23, "disagree": 0, "too_close_to_tell": 5}, "mean_difference": 0.175, "mean_absolute_difference_as_percent_of_the_mean_size": 11.8, "mean_absolute_difference_in_changes_between_members_as_percent_of_their_mean_size": 6.4}}}]}